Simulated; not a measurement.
{"material": "amorphous Mg₅₈Al₃₄Si₈ oxide", "family": "silicate, aluminate and oxynitride glasses", "design": {"Al": 34, "Mg": 58, "Sr": 0, "La": 0, "Y": 0, "Sc": 0, "Ta": 0, "Ti": 0, "nitrogen": 0}, "nominal_atomic_percent": {"Mg": 25.78, "Al": 15.11, "Si": 3.56, "O": 55.56}, "method": "One small cell of this glass, which a learned potential quenched from the melt. r²SCAN in the DFT code relaxed the atoms without spin, in a cell whose volume the potential had set, and HSE06 was run on the result. A gap lies between a cell's highest filled and lowest empty levels at Γ, so tail and defect states count. The formation energy is from the elements' crystals and O₂ and N₂ molecules, with no correction. The quench is many orders of magnitude faster than any real melt's, and the glass has no hydrogen or pores, so a deposited film may be denser or lighter. This composition may crystallise or unmix when it is really melted.", "check_against_measurements": "None of these values has been checked against measurements.", "atoms_in_the_cell": {"Al": 12, "Mg": 20, "O": 44, "Si": 3}, "shows_crystalline_order": false, "formation_energy_ev_per_atom": -2.939, "r2scan_gap_ev": 3.706, "hse06_gap_ev": 4.765, "relaxation": {"converged": true, "steps": 4, "energy_change_ev": -0.045, "largest_force_left_ev_per_angstrom": 0.055}, "structure_from_the_learned_potential": {"cubic_cell_side_angstrom": 9.764, "positions_angstrom": {"Al": [[7.456, 0.111, 0.89], [1.296, 6.965, 7.299], [3.387, 9.322, 6.755], [2.338, 4.675, 3.063], [7.199, 7.559, 2.897], [6.562, 2.688, 0.059], [1.497, 4.062, 8.76], [5.335, 0.04, 3.144], [5.903, 7.401, 7.119], [8.547, 7.903, 8.517], [0.764, 4.247, 5.741], [2.135, 1.173, 9.435]], "Mg": [[2.257, 1.781, 4.0], [1.191, 6.21, 0.826], [3.565, 3.425, 1.087], [8.546, 1.924, 4.539], [0.166, 2.44, 1.493], [6.076, 4.749, 7.603], [4.761, 7.11, 4.049], [6.668, 0.687, 7.209], [4.837, 9.575, 9.403], [8.436, 4.95, 0.21], [1.609, 7.17, 4.092], [9.042, 2.3, 8.121], [4.014, 4.697, 5.354], [8.809, 7.243, 5.58], [6.199, 4.496, 2.593], [4.157, 2.332, 7.693], [0.103, 9.249, 2.861], [0.455, 0.014, 6.117], [3.729, 6.07, 7.716], [4.685, 6.315, 0.779]], "O": [[7.488, 9.232, 8.99], [2.196, 3.029, 2.391], [1.92, 5.805, 8.507], [0.619, 3.546, 7.323], [5.94, 6.437, 2.315], [0.23, 1.377, 3.31], [9.121, 6.723, 9.659], [2.828, 7.644, 6.804], [3.822, 8.666, 3.05], [6.228, 8.507, 4.012], [2.199, 3.746, 4.869], [0.218, 8.314, 7.53], [5.771, 0.04, 1.426], [0.433, 4.182, 0.363], [5.381, 3.814, 4.218], [8.14, 4.439, 2.186], [5.481, 3.714, 0.985], [5.184, 9.009, 7.088], [5.239, 6.294, 5.935], [7.631, 7.251, 7.104], [3.737, 8.001, 0.431], [2.712, 0.479, 1.183], [9.09, 3.961, 4.661], [7.876, 1.829, 0.873], [4.207, 4.226, 7.259], [3.18, 5.963, 4.041], [2.342, 0.502, 5.706], [8.163, 6.393, 3.905], [5.445, 6.429, 8.601], [8.208, 8.696, 1.994], [2.766, 2.862, 9.16], [0.449, 1.399, 9.44], [3.221, 0.471, 8.256], [0.652, 6.024, 5.934], [1.519, 7.979, 2.055], [7.458, 3.765, 8.67], [3.034, 5.323, 1.428], [0.217, 8.466, 4.643], [6.757, 1.506, 3.866], [5.452, 1.958, 6.168], [5.67, 1.593, 8.796], [8.576, 1.206, 6.475], [0.708, 5.534, 3.007], [4.298, 1.38, 3.799]], "Si": [[5.472, 2.225, 4.577], [8.966, 5.045, 3.424], [2.948, 8.7, 1.669]]}}, "structure_relaxed_by_dft": {"cubic_cell_side_angstrom": 9.764, "positions_angstrom": {"Al": [[7.449, 0.11, 0.89], [1.298, 6.972, 7.315], [3.379, 9.324, 6.756], [2.342, 4.676, 3.063], [7.187, 7.565, 2.899], [6.564, 2.677, 0.057], [1.501, 4.055, 8.763], [5.332, 0.051, 3.133], [5.898, 7.401, 7.119], [8.548, 7.9, 8.53], [0.768, 4.257, 5.752], [2.142, 1.181, 9.433]], "Mg": [[2.254, 1.784, 3.998], [1.194, 6.204, 0.837], [3.579, 3.424, 1.09], [8.54, 1.908, 4.531], [0.196, 2.429, 1.495], [6.076, 4.739, 7.616], [4.761, 7.121, 4.047], [6.661, 0.7, 7.194], [4.825, 9.585, 9.403], [8.456, 4.93, 0.212], [1.603, 7.169, 4.088], [9.055, 2.281, 8.123], [4.012, 4.7, 5.346], [8.81, 7.229, 5.582], [6.204, 4.491, 2.591], [4.156, 2.343, 7.688], [0.096, 9.243, 2.869], [0.451, 9.762, 6.117], [3.722, 6.072, 7.728], [4.675, 6.335, 0.784]], "O": [[7.488, 9.228, 8.993], [2.217, 3.032, 2.402], [1.914, 5.799, 8.513], [0.623, 3.536, 7.327], [5.928, 6.441, 2.322], [0.233, 1.369, 3.311], [9.117, 6.709, 9.664], [2.831, 7.639, 6.813], [3.826, 8.67, 3.042], [6.221, 8.517, 4.013], [2.193, 3.754, 4.87], [0.215, 8.314, 7.542], [5.764, 0.054, 1.418], [0.45, 4.173, 0.375], [5.364, 3.806, 4.207], [8.147, 4.418, 2.195], [5.496, 3.73, 0.966], [5.184, 9.009, 7.094], [5.235, 6.304, 5.925], [7.628, 7.241, 7.114], [3.728, 8.014, 0.424], [2.708, 0.491, 1.185], [9.093, 3.96, 4.667], [7.886, 1.821, 0.857], [4.204, 4.239, 7.252], [3.176, 5.973, 4.04], [2.331, 0.492, 5.694], [8.151, 6.388, 3.907], [5.441, 6.424, 8.605], [8.197, 8.703, 2.003], [2.775, 2.868, 9.168], [0.461, 1.394, 9.442], [3.221, 0.477, 8.253], [0.661, 6.03, 5.948], [1.523, 7.991, 2.048], [7.468, 3.756, 8.669], [3.036, 5.323, 1.427], [0.208, 8.456, 4.644], [6.756, 1.512, 3.849], [5.449, 1.968, 6.151], [5.672, 1.592, 8.786], [8.575, 1.203, 6.469], [0.706, 5.529, 3.007], [4.292, 1.385, 3.793]], "Si": [[5.475, 2.218, 4.558], [8.965, 5.046, 3.427], [2.949, 8.715, 1.663]]}}, "run_times": ["a learned potential's quench at 7 K/ps in LAMMPS, 4 melts to a run, 4 runs (398 to 399 atoms): 3,517 to 5,679 s each on 4 vCPUs (AMD EPYC).", "a learned potential's quench of 6 small cells in LAMMPS (81 atoms): 351 s on 4 vCPUs (AMD EPYC).", "r²SCAN relaxation, 6 runs (79 to 81 atoms): 13 to 32 s each on 16 vCPUs (AMD EPYC).", "r²SCAN single point, 6 runs (79 to 81 atoms): 6 to 10 s each on 16 vCPUs (AMD EPYC, Intel Xeon).", "HSE06 single point, 6 runs (79 to 81 atoms): 19 to 22 s each on 16 vCPUs (AMD EPYC, Intel Xeon)."]}